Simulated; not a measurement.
{"formula": "Fr2Pb2Ge2O7", "space_group": "P-3m1", "property": "orbital make-up of the electronic states", "method": {"name": "r²SCAN, with Löwdin's projections of the states", "program": "our DFT code", "known_error": "In our tests on 61 crystals, our DFT code and VASP agreed within 0.05 eV on a centre and 1 point on a share nine times in ten, but another choice of orbitals often changes a share by 10 to 60% of itself, and typically moves a centre by 0.1 eV, or by 0.3 for an early metal's d and 0.7 for a metal's p."}, "notes": ["Our DFT code projects the states on free atoms' orbitals, made orthogonal by Löwdin's method, and our own script averages over energy, so counts and shares are approximate.", "A shell's centre is the mean energy of the middle 80% of its filled states, over all its element's atoms, and its marks are the means around their 10% and 90% points. Its count includes its share of the bonds, so a formally empty shell has one too.", "What a shell has below the lowest energy that is counted, as in the 2s bands of N, O and F, is left out, so its count can be short.", "Energies are from the valence-band top, and states are counted down to −12 eV, or −17 for Pb 6s and Ge 4s. A shell may have gaps between its marks, so its centre is a mean and needn't be a level. Weight in a distant band can pull a mark far out, and the centre too.", "The shares of the highest filled and the lowest empty state are means over any states that are degenerate with them. Those within 0.3 eV can differ, since a flatter band nearby can outweigh that state.", "The rest of the states lies in shells that aren't named, such as most elements' outer s, or in no orbital, as between the atoms. Most metals' empty p shells aren't projected on, so their neighbours' counts and shares take in part of that weight.", "These states are calculated without spin–orbit coupling, which would split Pb 6p.", "The remaining notes are on the crystal's structure and ground state.", "Nearly all the compounds of Fr from which the hull is built are copies of like elements' compounds, so a missing competing phase is likelier than usual.", "The gap in r²SCAN is typically 20 to 30% too narrow, by our tests."], "structure": {"cell": {"a": 5.959, "c": 8.832}, "sites": [["Fr", "2d", "1/3", "2/3", 0.4032], ["Pb", "2d", "1/3", "2/3", 0.8852], ["Ge", "2c", 0, 0, 0.2007], ["O", "1a", 0, 0, 0], ["O", "6i", 0.1609, 0.8391, 0.7364]], "relaxed_in": "r²SCAN", "starting_structure": "a guess, made by putting other elements into another crystal's structure, with its cell estimated from like compounds, by learned potentials and a fit to DFT's volumes"}, "values": {"filled_shells": {"Pb 6s": {"electrons_per_atom": 1.7, "centre_eV": -5.19, "lower_mark_eV": -7.5, "upper_mark_eV": -0.2}, "Pb 6p": {"electrons_per_atom": 1.2, "centre_eV": -2.04, "lower_mark_eV": -4.7, "upper_mark_eV": -0.1}, "Ge 4s": {"electrons_per_atom": 0.5, "centre_eV": -6.72, "lower_mark_eV": -8.9, "upper_mark_eV": -4.5}, "Ge 4p": {"electrons_per_atom": 1.0, "centre_eV": -3.54, "lower_mark_eV": -6.3, "upper_mark_eV": -2.0}, "O 2p": {"electrons_per_atom": 5.1, "centre_eV": -1.79, "lower_mark_eV": -5.3, "upper_mark_eV": -0.4}}, "shares_within_0.3_eV_of_the_valence_band_top_percent": {"O 2p": 68, "Pb 6s": 15, "Pb 6p": 13, "Ge 4p": 1, "the rest": 4}, "shares_within_0.3_eV_of_the_conduction_band_bottom_percent": {"Pb 6p": 67, "O 2p": 16, "Ge 4s": 2, "the rest": 13}, "shares_of_the_highest_filled_state_percent": {"O 2p": 64, "Pb 6s": 18, "Pb 6p": 15, "the rest": 3}, "shares_of_the_lowest_empty_state_percent": {"Pb 6p": 70, "O 2p": 14, "Ge 4s": 2, "the rest": 14}}, "ground_state": {"method": "r²SCAN", "program": "our DFT code", "energy_above_hull_meV_per_atom": 0, "magnetic_order": "none"}, "run_times": {"this_property": ["Our DFT code, r²SCAN single point with density of states (13 atoms, 75 k-points, 847-point k-mesh for the density of states): 18 s on 16 vCPUs (Intel Xeon)."]}}